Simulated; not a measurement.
{"reaction": "SnCl4 + CH3C(O)OH → Sn(CH3C(O)O)Cl3 + HCl", "what": "Protolysis in the gas: the CH3C(O)O of CH3C(O)OH takes the place of Cl on Sn, and that leaves with its H.", "abbreviations": {"CH3C(O)O": "acetate"}, "about": "One reaction of two uncharged molecules in the gas. The first is a precursor for atomic layer or chemical vapour deposition, a fragment of one or the product of its earlier exchanges, and the other a co-reactant, etchant, by-product or radical that it may meet. Such reactions run where doses overlap, and are only analogues of those on a surface. The reaction was listed by rule, so the same pair may react faster in another way, and its molecules may never have been made. Each is taken as a monomer, though some, such as BH3 and many of Al's, dimerise. Formulas show which atoms are joined, and no multiple bonds.", "method": {"program": "PySCF 2.15.1, in Gaussian basis sets with density fitting. Elements beyond Kr have scalar-relativistic core potentials, and lighter ones no relativity.", "search": "The learned potential OrbMol-v2 searched each molecule's shapes, conformers and spins. It sought the path from random guesses with the bonds half made, and by drawing the free molecules together, and followed each saddle down on both sides. Isomers of one complex are taken to interconvert freely.", "structures": "The lowest few forms of each molecule and the lowest path's saddles were relaxed in ωB97X-D3(BJ), in def2-TZVP with def2-SVP on C and H. So were that path's intermediates, and the reactants' complex and the deepest one where the potential binds them by over 34 kJ/mol, in one whole spin. That functional also gave the harmonic vibrations (by finite differences), the dipoles, the Mayer bond orders and the Hirshfeld charges, whose free atoms are spherical, spin-restricted Hartree–Fock ones.", "energies": "Single points on those structures in def2-TZVPD, with no counterpoise correction. ωB97M-V is the main method, and each molecule has the spin that is lowest in it. Open shells are unrestricted, and so is a singlet saddle, pair's complex or molecule with a partly filled d shell, where ωB97X-D3(BJ) finds that lower. Those states were tested for stability only in that functional, from which the others start. The d⁰ molecules of Cr, Ru and Os were tested too, unless a doubt says otherwise, but are taken as open shells only where all four functionals prefer that by 8 kJ/mol or more, since exact exchange favours it. Other singlet molecules are restricted and untested. r²SCAN has no exact exchange, and usually puts barriers too low. Spin–orbit coupling is left out, but for the levels of free O, OH and halogen atoms, which are from separate first-order PBE0 runs in our DFT code.", "CCSD(T)": "On restricted Hartree–Fock orbitals with a frozen core, in def2-TZVPP, plus MP2's change on going to def2-QZVPP. It isn't extrapolated to a complete basis. Transition metals' outer s and p shells, and the d shells of Ga to Br and In to I, are correlated in these valence bases with no counterpoise correction, which overbinds their saddles and complexes (by up to 26 kJ/mol, or 39%, in a few tests in MP2).", "thermal_terms": "Ideal gases at 1 bar, of rigid rotors with unscaled harmonic vibrations, each in one conformer. The entropy of modes under about 100 cm⁻¹ is damped by Grimme's formula. All the methods share these terms.", "rates": "Transition-state theory from the free reactants over each saddle, with Eckart's tunnelling. That is in series with their meeting, as hard spheres 5 Å across, and with the products' parting, by detailed balance with such a meeting (or for a single product, with its falling apart at kT/h). They're forward rates, in the limit of high pressure, with any complex in a steady state. An error of 10 kJ/mol changes one eightfold at 300 °C. The shared entropies' error can be tenfold too, and isn't in the spread."}, "known_errors": ["Against measurements on small molecules, ωB97M-V missed three of our five marks. Its reaction enthalpies are off by 7 kJ/mol on average (8%) in 27 cases with no transition metal, which passed, and by 20 (24%) in 14 with one, which missed. Its 16 rates of abstraction are off threefold on average, which passed. Its 12 other rates are off twentyfold, and their changes between like cases by 106%, which missed. The worst are its only two of transition metals: Ti(NMe2)4 with NH3 is ten million times too slow, for no known reason, and Fe(CO)4 with H2, which changes spin, 20,000 times too fast. Its 20 activation energies are off by 7 kJ/mol (42%), which missed. In that order CCSD(T), which lacks that Ti case, is off by 6%, 16%, elevenfold, eightfold and 21%. Four more cases have no calculated rate. Nearly all the rates are of silanes and germanes, and none is of Mo, W, Ru, Rh or Ir, nor of an exchange between centres, a silylation, an addition to an oxo or a transfer of O.", "In 47 random cases with a rate, most of them small, a separate search from other random starts gave one over ten times higher in 1 (2%), by 300,000 times, and over ten times lower in 2.", "DFT refines only the potential's lowest saddle for a stage, unless that fails. "], "molecules": {"SnCl4": {"spin": "singlet", "reacting_bonds": ["Sn–Cl 2.28 Å, order 1.04"], "charges_e": ["Sn +0.56"], "dipole_D": 0.02, "symmetry_number": 12}, "CH3C(O)OH": {"spin": "singlet", "reacting_bonds": ["H–O 0.97 Å, order 0.95"], "dipole_D": 1.77, "symmetry_number": 1}, "Sn(CH3C(O)O)Cl3": {"spin": "singlet", "reacting_bonds": ["Sn–O 2.08 Å, order 0.62; summed over that group's 2 donor atoms, 1.07"], "charges_e": ["Sn +0.60"], "dipole_D": 4.32, "symmetry_number": 1}, "HCl": {"spin": "singlet", "reacting_bonds": ["H–Cl 1.28 Å, order 0.99"], "dipole_D": 1.26, "symmetry_number": 1}}, "reaction_enthalpy_at_298_K_kJ_mol": {"ωB97M-V": 20.1, "PW6B95-D3(BJ)": 24.1, "PBE0-D3(BJ)": 27.0, "r²SCAN-D4": 15.9, "CCSD(T)": 14.4, "range": "12.6 kJ/mol, 62% of their mean size", "signs": "agree"}, "of_which_zero_point_kJ_mol": -11.9, "reaction_entropy_at_298_K_J_mol_K": -13.4, "ωB97M-V_reaction_free_energy_at_1_bar_kJ_mol": {"100 °C": 25.5, "200 °C": 27.2, "300 °C": 28.8, "400 °C": 30.5}, "paths": [{"whole_spin": "singlet", "tries": 192, "path": "The lowest found. A lower one may exist.", "stages": [{"saddle_between": "the reactants' complex and the products' complex, by descents in DFT", "imaginary_mode_cm-1": "51i", "enthalpy_over_the_free_reactants_at_298_K_kJ_mol": {"ωB97M-V": 37.2, "PW6B95-D3(BJ)": 41.0, "PBE0-D3(BJ)": 38.9, "r²SCAN-D4": 30.8, "CCSD(T)": 37.1, "range": "10.2 kJ/mol, 28% of their mean size", "signs": "agree"}, "of_which_zero_point_kJ_mol": -7.1, "entropy_at_298_K_J_mol_K": -161.0, "parting": ["Sn–Cl 3.02 Å, order 0.27", "H–O 1.68 Å, order 0.10"], "forming": ["Sn–O 1.99 Å, order 0.73; summed over that group's 2 donor atoms, 0.77", "H–Cl 1.32 Å, order 0.86"], "charge_on_the_first_reactants_atoms_e": 0.05, "structure_Å": "Sn 0.00 0.00 0.00; Cl 0.11 -2.82 -1.06; Cl 1.98 0.04 -1.11; Cl -0.16 -1.19 1.93; Cl -0.26 2.17 0.71; C -3.77 -0.29 -1.99; H -3.45 -0.14 -3.04; H -4.59 -1.01 -1.95; H -4.08 0.68 -1.60; C -2.60 -0.80 -1.19; O -1.54 0.00 -1.25; O -2.61 -1.85 -0.56; H -1.16 -2.67 -0.72"}], "lowest_complexes_found": [{"what": "the reactants' complex", "enthalpy_over_the_free_reactants_at_298_K_kJ_mol": {"ωB97M-V": -38.7, "PW6B95-D3(BJ)": -33.3, "PBE0-D3(BJ)": -36.8, "r²SCAN-D4": -41.8, "range": "8.5 kJ/mol, 23% of their mean size", "signs": "agree"}, "entropy_at_298_K_J_mol_K": -144.2, "parting": ["Sn–Cl 2.33 Å, order 0.88", "H–O 0.98 Å, order 0.90"], "forming": ["Sn–O 2.36 Å, order 0.29", "H–Cl 2.17 Å, order 0.12"], "charge_on_the_first_reactants_atoms_e": -0.15}]}], "rates": {"°C": [100, 200, 300, 400], "log10_rate_constant_cm3_per_molecule_and_s": {"ωB97M-V": [-20.1, -18.9, -18.1, -17.5], "PW6B95-D3(BJ)": [-20.7, -19.3, -18.4, -17.8], "PBE0-D3(BJ)": [-20.3, -19.1, -18.2, -17.6], "r²SCAN-D4": [-19.2, -18.2, -17.5, -17.0], "CCSD(T)": [-20.1, -18.9, -18.1, -17.5], "range": [1.5, 1.1, 0.9, 0.8]}, "ωB97M-V_log10_chance_per_collision": [-10.6, -9.5, -8.7, -8.1], "ωB97M-V_limited_at_300_°C_by": "a saddle", "ωB97M-V_tunnelling_factor_at_the_highest_saddle": [1.0, 1.0, 1.0, 1.0]}, "run_times": ["search over shapes, conformers and spins, with the learned potential OrbMol-v2, 4 runs (2 to 11 atoms): 10 to 48 s each on 4 vCPUs (AMD EPYC, Intel Xeon).", "ωB97X-D3(BJ) relaxations and vibrations, and single points in four functionals, in PySCF, 2 runs (5 to 11 atoms): 148 to 512 s each on 8 vCPUs (AMD EPYC, Intel Xeon).", "ωB97X-D3(BJ) relaxations and vibrations, and single points in four functionals, in PySCF, 2 runs (2 to 8 atoms): 8 to 142 s each on 4 vCPUs (AMD EPYC).", "search for a reaction's path, with the learned potential OrbMol-v2, 2 runs (13 atoms): 394 to 628 s each on 16 vCPUs (AMD EPYC).", "ωB97X-D3(BJ) saddle search and vibrations, and single points in four functionals, in PySCF (13 atoms): 2,323 s on 16 vCPUs (AMD EPYC).", "ωB97X-D3(BJ) relaxation of a complex, its vibrations, and single points in four functionals, in PySCF (13 atoms): 962 s on 16 vCPUs (AMD EPYC).", "CCSD(T) in a triple-zeta basis, and MP2 in that and a quadruple-zeta one, in PySCF (13 atoms): 7,012 s on 32 vCPUs (Intel Xeon).", "CCSD(T) in a triple-zeta basis, and MP2 in that and a quadruple-zeta one, in PySCF, 2 runs (5 to 8 atoms): 94 to 290 s each on 8 vCPUs (AMD EPYC).", "CCSD(T) in a triple-zeta basis, and MP2 in that and a quadruple-zeta one, in PySCF (11 atoms): 1,681 s on 16 vCPUs (AMD EPYC).", "CCSD(T) in a triple-zeta basis, and MP2 in that and a quadruple-zeta one, in PySCF (2 atoms): 4 s on 4 vCPUs (AMD EPYC)."]}